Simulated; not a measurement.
{"formula": "NaLuP2Se6", "space_group": "P-31c", "property": "effective masses", "method": {"name": "r²SCAN+rVV10 without spin–orbit coupling or phonons, as the bare bands' conductivity masses, averaged over each edge's carriers at 300 K", "program": "The DFT code and BoltzTraP2 26.3.1", "known_error": "In our tests against HSE06 with spin–orbit coupling, r²SCAN's mean masses were 8% off for the electrons of 12 semiconductors and 13% off for the holes of nine, which were mostly too light."}, "notes": ["A carrier's mass is the harmonic mean over directions.", "The distance to the next band is the least at one k-point, among the states within 0.1 eV of the edge.", "Coordinates of k are in the reciprocal axes of the conventional cell.", "The remaining notes are on the crystal's structure and ground state.", "The gap in r²SCAN+rVV10 is typically 20 to 30% too narrow, by our tests."], "structure": {"cell": {"a": 6.663, "c": 13.446}, "sites": [["Na", "2c", "1/3", "2/3", 0.25], ["Lu", "2a", 0, 0, 0.25], ["P", "4f", "1/3", "2/3", 0.6667], ["Se", "12i", 0.0331, 0.3399, 0.6177]], "relaxed_in": "r²SCAN+rVV10", "starting_structure": "a guess, made by putting other elements into another crystal's structure, and relaxing or resizing it with learned potentials"}, "values": {"electron_mass_mₑ": 1.4, "electron_masses_by_direction_mₑ": {"in the ab plane": 1.1, "along c": 6.0}, "electron_density_of_states_mass_mₑ": 4.4, "effective_density_of_conduction_states_at_300_K_per_cm3": 2.3e+20, "conduction_bottom_at": "near k = (0.6, −0.3, 0.14)", "distance_to_the_next_conduction_band_eV": 0.0, "hole_mass_mₑ": 2.7, "hole_masses_by_direction_mₑ": {"in the ab plane": 2.8, "along c": 2.5}, "hole_density_of_states_mass_mₑ": 6.9, "effective_density_of_valence_states_at_300_K_per_cm3": 4.5e+20, "valence_top_at": "M", "distance_to_the_next_valence_band_eV": 0.0}, "ground_state": {"method": "r²SCAN+rVV10", "program": "dft", "energy_above_hull_meV_per_atom": 0, "magnetic_order": "none"}, "run_times": {"this_property": ["r²SCAN+rVV10 single point with band energies, 5 runs (20 atoms, 32 k-points): from 18 s (bands at 20 k-points) to 1.9 min (bands at 320 k-points) on 16 vCPUs (Intel Xeon), summing to 4.6 min.", "r²SCAN+rVV10 single point with band energies (20 atoms, 32 k-points, bands at 1 k-point): 25 s on 4 vCPUs (Intel Xeon).", "BoltzTraP2, band interpolation and Boltzmann transport (20 atoms, 10 bands, 375 irreducible k-points): 4 s on 4 vCPUs (AMD EPYC).", "Together these used 76 vCPU-minutes."]}}